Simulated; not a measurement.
{"material": "P6₃/mmc Ti₃Al(0001) on Pnma LaYO₃(110)", "family": "metals on semiconductors and insulators", "design": {"substrate": "LaYO3", "film": "Ti3Al", "fit": 1}, "method": "One abrupt interface between two stoichiometric slabs in vacuum, at 0 K, with the film strained to the substrate. Indices are on the axes of each space group's standard setting. Each crystal was relaxed beforehand in r²SCAN+rVV10 in VASP. The learned potential PET-MAD ranked its faces and endings, and with D3 chose the arrangement, and but for magnetic metals and some other magnets set the film's thinning and inner displacements and each slab's far face, which DFT holds as they are. r²SCAN+rVV10 in our DFT code (PAW, 480 eV, dipole correction) relaxed up to 6 Å on each side of the interface, and the same atoms of each slab alone, for up to three pairs of endings. The values are those of the pair with the highest work of separation less the cost of its two cuts, which is the potential's less what the bare slabs gain in DFT. Band edges are those of the unstrained bulk crystals in HSE06, plus any spin–orbit shift from r²SCAN in VASP, lined up by the atoms' potentials in each slab's middle, and followed to the interface along any field there.", "check_against_measurements": {"summary": "The barriers were compared with published measurements on 249 pairs, whatever face was measured and with a pair's two barriers related by its measured gap, and were 0.45 eV off for electrons and 0.53 for holes (root mean square), with the largest misses on wide gaps. Their differences between two substrates under one metal beat predicting none, though for electrons only narrowly without the gaps of over 5 eV, but those between two metals on one substrate didn't: they were 0.44 eV off against 0.38, though 70% of those measured at 0.2 eV or more had the right sign. The works were compared with those of 62 pairs, mostly from liquid drops on ceramics or glass and then raised by 28% (the median by which the solid metals' calculated surface energies exceed their liquids' measured surface tensions), and were 0.76 J/m² too high on average, most of all on nitrides, SiC and diamond, and their differences were worse than predicting none (1.04 against 0.54 J/m²). The dipole is unchecked. Where two metals' barriers were calculated to differ by 0.65 eV or more, the measured difference was typically a third of that, so a ranking of metals is the calculation's, and may not hold in real contacts. The 25 electron barriers that were calculated at 0.6 eV or less, with 1.5 eV or more for holes, were 0.5 eV too low on average. About a fifth of the library was added after this comparison: most of its magnets, ordered alloys and semimetals, every crystal of over 24 atoms, and those with Pr, Nd or a noble gas. Eleven electron barriers with those metals, seven of them Cr's, were then 0.77 eV off, or 0.43 without Cr on BN, which was 2.2 eV too low. Three more were stopped unfinished.", "properties": {"electron barrier": {"bar": "missed, with an error in a change of substrate of 0.63 eV, against a bar of 0.40 and 1.31 for predicting no change", "least_change_taken_as_resolved": "0.65 eV"}, "hole barrier": {"bar": "missed, with an error in a change of substrate of 0.80 eV, against a bar of 0.40 and 1.71 for predicting no change", "least_change_taken_as_resolved": "0.8 eV"}}, "failed": {"a barrier's change between two metals on one substrate": "an error of 0.44 eV, against a bar of 0.40 and 0.38 for predicting no change", "work of separation": "an error in a change of 1.04 J/m², against a bar of 0.45 and 0.54 for predicting no change"}}, "known_limit": "Against measurements of liquid metals on crystals with a gap, this method's works of separation did worse than predicting no change. They are those of ideal, clean faces, and can be many times the measured ones, above all on diamond, SiC and nitrides.", "warnings": ["Nothing tests how far the two crystals would react in time, or whether this interface could be grown. Other faces, endings or oxygen contents can give very different values."], "caution": "Some of these results are doubtful; see the notes after them.", "substrate": {"formula": "LaYO3", "space_group": "Pnma", "lattice_lengths_A": [6.075, 8.487, 5.868], "face": "(110)", "cells_in_the_ending": 1, "outer_planes_before_relaxing": "La, O₂ at 0.4 Å, O at 0.9 Å, Y₂ at 1.5 Å (the cut goes through a plane of LaO₃, and leaves it partly filled, with O₂)", "on_the_relaxed_bare_face": "each element's outermost atom lies at a depth of 0.0 Å for La, 0.2 Å for O and 1.3 Å for Y", "hse06_gap_eV": 6.36, "r2scan_rvv10_gap_without_spin_orbit_coupling_eV": 4.99, "spin_orbit_coupling_included": true, "bare_ionisation_energy_eV": 5.27, "bare_electron_affinity_eV": -1.08}, "film": {"formula": "Ti3Al", "space_group": "P6_3/mmc", "lattice_lengths_A": [5.74, 5.74, 4.624], "face": "(0001)", "cells_in_the_ending": 1, "outer_planes_before_relaxing": "Ti₃Al, Ti₃Al at 2.3 Å", "on_the_relaxed_bare_face": "each element's outermost atom lies at a depth of 0.0 Å for Al and 0.2 Å for Ti", "note": "The lattice lengths are the unstrained crystal's, and the bare levels the strained film's.", "bare_work_function_eV": 4.16}, "fit": "2 cells of Ti₃Al(0001) on 1 of LaYO₃(110), with [11-20] along [001], in 61.2 Å² and 120 atoms; the film is strained by +5.0% and +2.2% in the plane and −2.0% along its normal", "values": {"electron_barrier_eV": 1.84, "hole_barrier_eV": 4.52, "work_of_separation_J_per_m2": 2.09, "shortest_distance_across_A": 2.01, "interface_dipole_eV": 3.4}, "standard_errors": {}, "definitions": {"electron_barrier_eV": "The substrate's conduction edge less the Fermi level.", "hole_barrier_eV": "The Fermi level less the substrate's valence edge.", "work_of_separation_J_per_m2": "The energy to part the interface into two relaxed slabs, with the film still strained.", "shortest_distance_across_A": "The shortest distance between an atom of the substrate and one of the film.", "interface_dipole_eV": "How far joining raises the film's levels against the substrate's, from where a common vacuum level puts them."}, "search": ["the learned potential PET-MAD, with D3's dispersion, relaxed 32 placings, and has a work of separation of 2.23 J/m² for this one", "LaYO₃ ends, before relaxing and in one cell of its face, in La, O₂ at 0.4 Å, O at 0.9 Å, Y₂ at 1.5 Å (the cut goes through a plane of LaO₃, and leaves it partly filled, with O₂)", "Ti₃Al ends, before relaxing and in one cell of its face, in Ti₃Al, Ti₃Al at 2.3 Å"], "other_endings": [], "bonding": "shortest distance across 2.01 Å (Ti–O, the film's atom first); contacts within 1.17 times their covalent radii and 0.7 Å of both atoms' shortest: Ti–O 13.1 per nm² at 2.01–2.30 Å, Ti–La 1.6 per nm² at 2.61 Å, Al–La 1.6 per nm² at 3.12 Å, Al–Y 3.3 per nm² at 3.15–3.37 Å", "structure": {"cell_A": [[5.868, 0.0, 0.0], [0.0, 10.437, 0.0], [0.0, 0.0, 44.8]], "symbols": "La O O O Y Y O O La O O La O O Y Y O O La O O La O O Y Y O O La O O La O O Y Y O O La O O La O O Y Y O O La O O La O O Y Y O O La O O La O O Y Y O O La O O La O O Y Y O O O La Ti Ti Ti Al Ti Ti Ti Al Ti Ti Ti Al Ti Ti Ti Al Ti Ti Ti Al Ti Ti Ti Al Ti Ti Ti Al Ti Ti Ti Al Ti Ti Ti Al Ti Ti Ti Al", "substrate_atoms": 80, "positions_from_the_learned_potential_A": [[0.0, 0.41, 7.18], [0.98, 8.81, 7.5], [3.73, 0.08, 7.59], [5.11, 2.58, 7.87], [3.12, 2.03, 8.56], [0.06, 7.21, 8.6], [1.22, 0.8, 9.11], [2.2, 3.8, 9.45], [2.73, 9.2, 9.34], [4.95, 5.61, 9.76], [1.75, 7.03, 9.82], [0.0, 3.44, 9.91], [5.05, 8.65, 9.93], [4.03, 1.31, 10.35], [5.86, 0.15, 10.98], [2.99, 5.4, 10.81], [1.8, 9.46, 11.53], [0.74, 2.08, 11.88], [0.1, 7.22, 11.94], [4.04, 3.84, 12.11], [1.2, 5.17, 12.24], [3.01, 1.76, 12.43], [3.7, 6.89, 12.45], [4.74, 10.0, 12.77], [2.93, 8.84, 13.38], [0.0, 3.62, 13.38], [1.13, 7.68, 14.0], [2.17, 0.34, 14.32], [2.84, 5.52, 14.37], [4.74, 2.06, 14.55], [1.81, 3.41, 14.68], [5.77, 10.39, 14.86], [5.1, 5.13, 14.91], [4.06, 8.23, 15.24], [0.0, 7.07, 15.85], [2.93, 1.85, 15.85], [1.81, 5.91, 16.47], [0.76, 9.01, 16.79], [0.09, 3.75, 16.84], [4.06, 0.29, 17.02], [1.13, 1.64, 17.15], [3.03, 8.62, 17.33], [3.7, 3.37, 17.38], [4.74, 6.47, 17.71], [2.93, 5.3, 18.32], [0.0, 0.08, 18.32], [1.13, 4.14, 18.94], [2.17, 7.24, 19.26], [2.84, 1.99, 19.31], [4.74, 8.96, 19.49], [1.81, 10.31, 19.62], [5.77, 6.85, 19.8], [5.1, 1.6, 19.85], [4.06, 4.7, 20.18], [0.0, 3.54, 20.79], [2.93, 8.75, 20.79], [1.64, 2.19, 21.52], [0.77, 5.46, 21.81], [0.11, 0.17, 21.75], [4.11, 7.28, 22.03], [1.2, 8.61, 22.17], [3.09, 5.2, 22.32], [3.7, 10.32, 22.25], [4.68, 3.11, 22.64], [3.03, 1.78, 23.14], [0.07, 6.99, 23.37], [1.68, 0.52, 24.49], [2.28, 3.6, 24.54], [2.95, 8.87, 24.12], [4.7, 5.42, 24.41], [2.06, 6.71, 24.32], [5.75, 3.39, 24.73], [5.2, 8.76, 24.46], [4.53, 1.34, 24.82], [5.83, 10.29, 25.84], [2.98, 5.43, 25.81], [1.33, 9.28, 27.41], [0.55, 1.77, 26.99], [4.35, 4.01, 27.2], [2.82, 1.93, 26.36], [2.95, 8.35, 37.51], [4.32, 5.94, 37.5], [5.69, 8.35, 37.51], [1.39, 5.8, 37.62], [2.84, 4.91, 35.35], [1.39, 7.46, 35.34], [5.8, 4.91, 35.35], [4.33, 7.54, 35.28], [2.88, 8.41, 33.05], [4.33, 5.87, 33.05], [5.77, 8.41, 33.05], [1.39, 5.8, 33.05], [2.88, 4.98, 30.83], [1.4, 7.47, 30.75], [5.81, 4.86, 30.72], [4.32, 7.52, 30.76], [2.87, 8.39, 28.43], [4.41, 5.81, 28.58], [5.81, 8.38, 28.58], [1.45, 5.78, 28.56], [0.02, 3.13, 37.51], [1.39, 0.72, 37.5], [2.76, 3.13, 37.51], [4.32, 0.58, 37.62], [5.78, 10.13, 35.35], [4.32, 2.24, 35.34], [2.87, 10.13, 35.35], [1.39, 2.32, 35.28], [5.82, 3.19, 33.05], [1.39, 0.65, 33.05], [2.84, 3.19, 33.05], [4.32, 0.58, 33.05], [5.77, 10.06, 30.83], [4.43, 2.21, 30.76], [2.85, 10.04, 30.83], [1.41, 2.32, 30.77], [0.09, 3.16, 28.32], [1.35, 0.54, 28.67], [3.04, 3.39, 28.78], [4.26, 0.41, 28.72]], "relaxed_positions_A": [[0.0, 0.41, 7.18], [0.98, 8.81, 7.5], [3.73, 0.08, 7.59], [5.11, 2.58, 7.87], [3.12, 2.03, 8.56], [0.06, 7.21, 8.6], [1.22, 0.8, 9.11], [2.2, 3.8, 9.45], [2.73, 9.2, 9.34], [4.95, 5.61, 9.76], [1.75, 7.03, 9.82], [0.0, 3.44, 9.91], [5.05, 8.65, 9.93], [4.03, 1.31, 10.35], [5.86, 0.15, 10.98], [2.99, 5.4, 10.81], [1.8, 9.46, 11.53], [0.74, 2.08, 11.88], [0.1, 7.22, 11.94], [4.04, 3.84, 12.11], [1.2, 5.17, 12.24], [3.01, 1.76, 12.43], [3.7, 6.89, 12.45], [4.74, 10.0, 12.77], [2.93, 8.84, 13.38], [0.0, 3.62, 13.38], [1.13, 7.68, 14.0], [2.17, 0.34, 14.32], [2.84, 5.52, 14.37], [4.74, 2.06, 14.55], [1.81, 3.41, 14.68], [5.77, 10.39, 14.86], [5.1, 5.13, 14.91], [4.06, 8.23, 15.24], [0.0, 7.07, 15.85], [2.93, 1.85, 15.85], [1.81, 5.91, 16.47], [0.76, 9.01, 16.79], [0.09, 3.75, 16.84], [4.06, 0.29, 17.02], [1.13, 1.64, 17.15], [3.03, 8.62, 17.33], [3.7, 3.37, 17.38], [4.74, 6.47, 17.71], [2.93, 5.3, 18.32], [0.0, 0.08, 18.32], [1.13, 4.14, 18.94], [2.17, 7.24, 19.26], [2.84, 1.99, 19.31], [4.74, 8.96, 19.49], [1.81, 10.31, 19.62], [5.77, 6.85, 19.8], [5.1, 1.6, 19.85], [4.06, 4.7, 20.18], [0.0, 3.54, 20.79], [2.93, 8.75, 20.79], [1.7, 2.26, 21.47], [0.78, 5.47, 21.77], [0.1, 0.15, 21.86], [4.14, 7.25, 21.96], [1.17, 8.58, 22.1], [3.08, 5.19, 22.33], [3.67, 10.34, 22.23], [4.71, 3.07, 22.64], [3.0, 1.81, 23.15], [0.07, 6.99, 23.36], [1.56, 0.51, 24.32], [2.26, 3.62, 24.51], [2.95, 8.91, 24.14], [4.68, 5.43, 24.36], [2.08, 6.74, 24.27], [5.74, 3.42, 24.8], [5.21, 8.84, 24.32], [4.41, 1.32, 24.85], [5.81, 10.33, 25.77], [2.98, 5.46, 25.79], [1.24, 9.3, 27.38], [0.5, 1.81, 26.87], [4.35, 4.06, 27.13], [2.83, 2.02, 26.46], [2.9, 8.34, 37.47], [4.27, 5.92, 37.47], [5.64, 8.33, 37.47], [1.34, 5.78, 37.58], [2.79, 4.89, 35.31], [1.34, 7.44, 35.3], [5.75, 4.89, 35.31], [4.28, 7.52, 35.24], [2.84, 8.4, 33.01], [4.28, 5.85, 33.01], [5.72, 8.39, 33.01], [1.34, 5.78, 33.01], [2.8, 4.94, 30.78], [1.33, 7.45, 30.7], [5.76, 4.84, 30.68], [4.27, 7.52, 30.72], [2.79, 8.35, 28.39], [4.36, 5.79, 28.56], [5.76, 8.32, 28.49], [1.38, 5.75, 28.49], [-0.03, 3.12, 37.47], [1.34, 0.7, 37.47], [2.71, 3.12, 37.47], [4.27, 0.56, 37.58], [5.73, 10.11, 35.31], [4.27, 2.23, 35.3], [2.82, 10.11, 35.31], [1.34, 2.3, 35.24], [5.77, 3.18, 33.01], [1.34, 0.64, 33.01], [2.79, 3.17, 33.01], [4.28, 0.56, 33.01], [5.77, 10.07, 30.79], [4.39, 2.21, 30.72], [2.79, 10.04, 30.8], [1.36, 2.3, 30.72], [0.04, 3.11, 28.33], [1.3, 0.51, 28.59], [3.0, 3.38, 28.68], [4.23, 0.37, 28.71]], "largest_force_eV_per_A": 0.042}, "notes_on_the_results": {"warnings": ["The slab of LaYO₃ carries a field, by which its levels are put 0.31 eV lower at the interface than in its middle. The values are less sure for that.", "LaYO₃'s bare levels, and so the dipole, are those of its partly filled plane, and may be far from a real surface's. So may the line-up, where the crystals hardly bond.", "The crystals have begun to react or mix, and the values include that. These atoms have lost at least half of their shortest bonds to their own crystal, and are bonded to the other: 1 O of LaYO₃ (from La to Ti)."]}, "run_times": ["structure search with the learned potential PET-MAD and D3 (120 atoms): 324 s on 16 vCPUs (AMD EPYC).", "r²SCAN+rVV10 potentials and edges of a bulk crystal in our DFT code (20 atoms): 8 s on 16 vCPUs (AMD EPYC).", "HSE06 band edges of a bulk crystal in our DFT code (20 atoms): 29 s on 60 vCPUs (AMD EPYC).", "r²SCAN+rVV10 relaxation of a slab in our DFT code, 3 runs (40 to 120 atoms): 69 to 595 s each on 16 vCPUs (AMD EPYC).", "r²SCAN+rVV10 single point of a slab in our DFT code, 3 runs (40 to 120 atoms): 23 to 328 s each on 16 vCPUs (AMD EPYC)."]}